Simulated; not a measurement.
{"material": "R-3m SmSI(0001) on Cmce P(010)", "family": "junctions of semiconductors and insulators", "design": {"substrate": "P", "film": "SmSI", "fit": 1}, "method": "One abrupt interface between two stoichiometric slabs in vacuum, at 0 K, with the film strained to the substrate. Indices are on the axes of each space group's standard setting. Each crystal was relaxed beforehand in r²SCAN+rVV10 in VASP. The learned potential PET-MAD ranked its faces and endings, and with D3 chose the arrangement, and but for magnetic metals and some other magnets set the film's thinning and inner displacements and each slab's far face, which DFT holds as they are. r²SCAN+rVV10 in our DFT code (PAW, 480 eV, dipole correction) relaxed up to 6 Å on each side of the interface, and the same atoms of each slab alone, for up to three pairs of endings. The values are those of the pair with the highest work of separation less the cost of its two cuts, which is the potential's less what the bare slabs gain in DFT. Band edges are those of the unstrained bulk crystals in HSE06, plus any spin–orbit shift from r²SCAN in VASP, lined up by the atoms' potentials in each slab's middle, and followed to the interface along any field there.", "check_against_measurements": {"summary": "The valence offsets were compared with published measurements on 103 pairs, whatever face was measured, and the conduction offsets on 40, many of them derived from measured gaps. They were 0.91 and 0.93 eV off (root mean square). Half of the valence offsets were within 0.38 eV, but 19 missed by over 1 eV, and the worst by 3.9 eV. Sorted afterwards, those with a face that is said to be made neutral by a partly filled plane, or with a warning of a field, did no better than predicting no change, and those with a gap of over 6 eV were about 1.2 eV off. The work and the dipole are unchecked. About a fifth of the library was added after this comparison: most of its magnets, ordered alloys and semimetals, every crystal of over 24 atoms, and those with Pr, Nd or a noble gas.", "properties": {"valence offset": {"bar": "missed, with a mean error in a change of 0.92 eV, against a bar of 0.35 and 1.76 for predicting no change", "least_change_taken_as_resolved": "0.95 eV"}, "conduction offset": {"bar": "missed, with a mean error in a change of 0.70 eV, against a bar of 0.35 and 1.42 for predicting no change", "least_change_taken_as_resolved": "0.95 eV"}}}, "known_limit": "Where our DFT code holds a lanthanide's 4f shell in the core, it uses pslibrary's PAW files with an added f projector. That projector was set by agreement with VASP, so a repeat in VASP isn't wholly independent. Our DFT code often warns that a k-mesh, which is shifted off Γ, lacks the crystal's symmetry. For 107 bulk crystals with that warning, the HSE06 gaps were within 0.1 eV of VASP's. Its effect on the slabs is untested.", "warnings": ["The 4f electrons of Sm are held in the core, as for a trivalent atom, by pslibrary's PAW files with an added f projector that was set by agreement with VASP.", "Nothing tests how far the two crystals would react in time, or whether this interface could be grown. Other faces, endings or oxygen contents can give very different values."], "caution": "Some of these results are doubtful; see the notes after them.", "substrate": {"formula": "P", "space_group": "Cmce", "lattice_lengths_A": [3.287, 10.659, 4.484], "face": "(010)", "cells_in_the_ending": 1, "outer_planes_before_relaxing": "P₂, P₂ at 2.1 Å", "hse06_gap_eV": 0.39, "r2scan_rvv10_gap_without_spin_orbit_coupling_eV": 0.01, "spin_orbit_coupling_included": false, "bare_ionisation_energy_eV": 4.66, "bare_electron_affinity_eV": 4.27}, "film": {"formula": "SmSI", "space_group": "R-3m", "lattice_lengths_A": [4.557, 4.557, 32.732], "face": "(0001)", "cells_in_the_ending": 1, "outer_planes_before_relaxing": "I, Sm at 2.0 Å, S at 2.8 Å", "on_the_relaxed_bare_face": "each element's outermost atom lies at a depth of 0.0 Å for I, 2.0 Å for Sm and 2.7 Å for S", "note": "The lattice lengths are the unstrained crystal's, and the bare levels the strained film's.", "hse06_gap_eV": 3.18, "r2scan_rvv10_gap_without_spin_orbit_coupling_eV": 2.68, "spin_orbit_coupling_included": true, "bare_ionisation_energy_eV": 6.63, "bare_electron_affinity_eV": 3.45}, "fit": "4 cells of SmSI(0001) on 5 of P(010), with [1-210] along [001], in 73.7 Å² and 148 atoms; the film is strained by +4.1% and −1.6% in the plane and −0.7% along its normal", "values": {"valence_offset_eV": -2.1, "conduction_offset_eV": 0.69, "work_of_separation_J_per_m2": 0.23, "shortest_distance_across_A": 3.68, "interface_dipole_eV": -0.13, "alignment": "straddling (type I), with the lower conduction edge in P and the higher valence edge in P"}, "standard_errors": {}, "definitions": {"valence_offset_eV": "The film's valence edge less the substrate's.", "conduction_offset_eV": "The film's conduction edge less the substrate's.", "work_of_separation_J_per_m2": "The energy to part the interface into two relaxed slabs, with the film still strained.", "shortest_distance_across_A": "The shortest distance between an atom of the substrate and one of the film.", "interface_dipole_eV": "How far joining raises the film's levels against the substrate's, from where a common vacuum level puts them."}, "search": ["the learned potential PET-MAD, with D3's dispersion, relaxed 32 placings, and has a work of separation of 0.22 J/m² for this one", "P ends, before relaxing and in one cell of its face, in P₂, P₂ at 2.1 Å", "SmSI ends, before relaxing and in one cell of its face, in I, Sm at 2.0 Å, S at 2.8 Å", "the potential has no spin, and was given Y in place of Sm"], "other_endings": [], "bonding": "shortest distance across 3.68 Å (I–P, the film's atom first); contacts within 1.17 times their covalent radii and 0.7 Å of both atoms' shortest: none", "structure": {"cell_A": [[0.0, 4.484, 0.0], [-16.436, 0.0, 0.0], [0.0, 0.0, 60.48]], "symbols": "P P P P P P P P P P P P P P P P P P P P P P P P P P P P P P P P P P P P P P P P P P P P P P P P P P P P P P P P P P P P P P P P P P P P P P P P P P P P P P P P P P P P P P P P P P P P P P P P P P P P I Sm S S Sm I I Sm S S Sm I I Sm S S Sm I I Sm S S Sm I I Sm S S Sm I I Sm S S Sm I I Sm S S Sm I I Sm S S Sm I", "substrate_atoms": 100, "positions_from_the_learned_potential_A": [[-11.51, 1.89, 7.75], [-13.16, 0.44, 7.74], [-11.51, 2.67, 9.84], [-13.16, 4.14, 9.83], [-13.15, 1.85, 13.05], [-11.5, 0.39, 13.05], [-13.15, 2.63, 15.16], [-11.5, 4.1, 15.16], [-11.5, 1.85, 18.38], [-13.15, 0.39, 18.38], [-11.5, 2.63, 20.49], [-13.15, 4.1, 20.49], [-13.15, 1.85, 23.71], [-11.5, 0.39, 23.71], [-13.15, 2.63, 25.82], [-11.5, 4.1, 25.82], [-11.5, 1.73, 29.02], [-13.14, 0.26, 29.03], [-11.5, 2.49, 31.11], [-13.14, 3.97, 31.12], [-8.23, 1.89, 7.75], [-9.87, 0.44, 7.74], [-8.23, 2.67, 9.84], [-9.87, 4.14, 9.83], [-9.86, 1.85, 13.05], [-8.22, 0.39, 13.05], [-9.86, 2.63, 15.16], [-8.22, 4.1, 15.16], [-8.22, 1.85, 18.38], [-9.86, 0.39, 18.38], [-8.22, 2.63, 20.49], [-9.86, 4.1, 20.49], [-9.86, 1.85, 23.71], [-8.22, 0.39, 23.71], [-9.86, 2.63, 25.82], [-8.22, 4.1, 25.82], [-8.21, 1.73, 29.03], [-9.86, 0.26, 29.03], [-8.21, 2.51, 31.12], [-9.86, 3.97, 31.12], [-4.94, 1.89, 7.75], [-6.58, 0.44, 7.74], [-4.94, 2.67, 9.84], [-6.58, 4.14, 9.83], [-6.57, 1.85, 13.05], [-4.93, 0.39, 13.05], [-6.57, 2.63, 15.16], [-4.93, 4.1, 15.16], [-4.93, 1.85, 18.38], [-6.57, 0.39, 18.38], [-4.93, 2.63, 20.49], [-6.57, 4.1, 20.49], [-6.57, 1.85, 23.71], [-4.93, 0.39, 23.71], [-6.57, 2.63, 25.82], [-4.93, 4.1, 25.82], [-4.92, 1.73, 29.03], [-6.57, 0.27, 29.03], [-4.93, 2.5, 31.12], [-6.57, 3.97, 31.12], [-1.65, 1.89, 7.75], [-3.3, 0.44, 7.74], [-1.65, 2.67, 9.84], [-3.3, 4.14, 9.83], [-3.29, 1.85, 13.05], [-1.64, 0.39, 13.05], [-3.29, 2.63, 15.16], [-1.64, 4.1, 15.16], [-1.64, 1.85, 18.38], [-3.29, 0.39, 18.38], [-1.64, 2.63, 20.49], [-3.29, 4.1, 20.49], [-3.29, 1.85, 23.71], [-1.64, 0.39, 23.71], [-3.29, 2.63, 25.82], [-1.64, 4.1, 25.82], [-1.64, 1.72, 29.03], [-3.28, 0.26, 29.02], [-1.64, 2.5, 31.12], [-3.28, 3.98, 31.11], [-14.8, 1.89, 7.75], [-0.01, 0.44, 7.74], [-14.8, 2.67, 9.84], [-0.01, 4.14, 9.83], [0.0, 1.85, 13.05], [-14.79, 0.39, 13.05], [0.0, 2.63, 15.16], [-14.79, 4.1, 15.16], [-14.79, 1.85, 18.38], [0.0, 0.39, 18.38], [-14.79, 2.63, 20.49], [0.0, 4.1, 20.49], [0.0, 1.85, 23.71], [-14.79, 0.39, 23.71], [0.0, 2.63, 25.82], [-14.79, 4.1, 25.82], [-14.79, 1.72, 29.02], [-16.43, 0.26, 29.02], [-14.79, 2.5, 31.12], [-16.43, 3.97, 31.12], [-14.5, 3.19, 52.74], [-15.82, 0.95, 50.82], [-0.8, 3.19, 50.13], [-15.73, 0.95, 48.12], [-0.72, 3.19, 47.38], [-2.04, 0.95, 45.39], [-15.83, 0.95, 42.07], [-0.72, 3.19, 40.08], [-2.14, 0.95, 39.34], [-0.64, 3.19, 37.32], [-14.39, 3.2, 36.66], [-15.7, 0.96, 34.72], [-10.39, 0.95, 52.74], [-11.71, 3.19, 50.82], [-13.13, 0.95, 50.13], [-11.63, 3.19, 48.12], [-13.04, 0.95, 47.38], [-14.37, 3.19, 45.39], [-11.72, 3.2, 42.07], [-13.04, 0.95, 40.08], [-14.46, 3.19, 39.34], [-12.97, 0.96, 37.32], [-10.27, 0.96, 36.66], [-11.59, 3.22, 34.73], [-6.28, 3.19, 52.74], [-7.6, 0.95, 50.82], [-9.02, 3.19, 50.13], [-7.52, 0.95, 48.12], [-8.94, 3.19, 47.38], [-10.26, 0.95, 45.39], [-7.61, 0.95, 42.07], [-8.93, 3.19, 40.08], [-10.36, 0.95, 39.34], [-8.86, 3.2, 37.32], [-6.17, 3.19, 36.66], [-7.48, 0.95, 34.72], [-2.18, 0.95, 52.74], [-3.49, 3.19, 50.82], [-4.91, 0.95, 50.13], [-3.41, 3.19, 48.12], [-4.83, 0.95, 47.38], [-6.15, 3.19, 45.39], [-3.5, 3.2, 42.07], [-4.83, 0.95, 40.08], [-6.25, 3.19, 39.34], [-4.75, 0.95, 37.32], [-2.06, 0.95, 36.66], [-3.37, 3.18, 34.73]], "relaxed_positions_A": [[-11.51, 1.89, 7.75], [-13.16, 0.44, 7.74], [-11.51, 2.67, 9.84], [-13.16, 4.14, 9.83], [-13.15, 1.85, 13.05], [-11.5, 0.39, 13.05], [-13.15, 2.63, 15.16], [-11.5, 4.1, 15.16], [-11.5, 1.85, 18.38], [-13.15, 0.39, 18.38], [-11.5, 2.63, 20.49], [-13.15, 4.1, 20.49], [-13.15, 1.85, 23.71], [-11.5, 0.39, 23.71], [-13.15, 2.63, 25.82], [-11.5, 4.1, 25.82], [-11.5, 1.75, 29.01], [-13.15, 0.27, 29.04], [-11.5, 2.51, 31.13], [-13.14, 3.99, 31.15], [-8.23, 1.89, 7.75], [-9.87, 0.44, 7.74], [-8.23, 2.67, 9.84], [-9.87, 4.14, 9.83], [-9.86, 1.85, 13.05], [-8.22, 0.39, 13.05], [-9.86, 2.63, 15.16], [-8.22, 4.1, 15.16], [-8.22, 1.85, 18.38], [-9.86, 0.39, 18.38], [-8.22, 2.63, 20.49], [-9.86, 4.1, 20.49], [-9.86, 1.85, 23.71], [-8.22, 0.39, 23.71], [-9.86, 2.63, 25.82], [-8.22, 4.1, 25.82], [-8.22, 1.75, 29.03], [-9.86, 0.27, 29.04], [-8.22, 2.52, 31.15], [-9.86, 3.99, 31.16], [-4.94, 1.89, 7.75], [-6.58, 0.44, 7.74], [-4.94, 2.67, 9.84], [-6.58, 4.14, 9.83], [-6.57, 1.85, 13.05], [-4.93, 0.39, 13.05], [-6.57, 2.63, 15.16], [-4.93, 4.1, 15.16], [-4.93, 1.85, 18.38], [-6.57, 0.39, 18.38], [-4.93, 2.63, 20.49], [-6.57, 4.1, 20.49], [-6.57, 1.85, 23.71], [-4.93, 0.39, 23.71], [-6.57, 2.63, 25.82], [-4.93, 4.1, 25.82], [-4.93, 1.74, 29.04], [-6.57, 0.27, 29.03], [-4.93, 2.51, 31.15], [-6.57, 3.98, 31.15], [-1.65, 1.89, 7.75], [-3.3, 0.44, 7.74], [-1.65, 2.67, 9.84], [-3.3, 4.14, 9.83], [-3.29, 1.85, 13.05], [-1.64, 0.39, 13.05], [-3.29, 2.63, 15.16], [-1.64, 4.1, 15.16], [-1.64, 1.85, 18.38], [-3.29, 0.39, 18.38], [-1.64, 2.63, 20.49], [-3.29, 4.1, 20.49], [-3.29, 1.85, 23.71], [-1.64, 0.39, 23.71], [-3.29, 2.63, 25.82], [-1.64, 4.1, 25.82], [-1.64, 1.75, 29.04], [-3.28, 0.27, 29.02], [-1.64, 2.51, 31.15], [-3.29, 3.99, 31.14], [-14.8, 1.89, 7.75], [-0.01, 0.44, 7.74], [-14.8, 2.67, 9.84], [-0.01, 4.14, 9.83], [0.0, 1.85, 13.05], [-14.79, 0.39, 13.05], [0.0, 2.63, 15.16], [-14.79, 4.1, 15.16], [-14.79, 1.85, 18.38], [0.0, 0.39, 18.38], [-14.79, 2.63, 20.49], [0.0, 4.1, 20.49], [0.0, 1.85, 23.71], [-14.79, 0.39, 23.71], [0.0, 2.63, 25.82], [-14.79, 4.1, 25.82], [-14.79, 1.74, 29.03], [-16.43, 0.27, 29.03], [-14.79, 2.52, 31.15], [-16.43, 3.98, 31.15], [-14.5, 3.2, 52.88], [-15.81, 0.95, 50.96], [-0.79, 3.2, 50.27], [-15.73, 0.96, 48.26], [-0.71, 3.2, 47.52], [-2.03, 0.96, 45.53], [-15.82, 0.96, 42.21], [-0.71, 3.2, 40.22], [-2.13, 0.96, 39.49], [-0.63, 3.2, 37.42], [-14.38, 3.2, 36.7], [-15.72, 0.96, 34.72], [-10.39, 0.96, 52.88], [-11.7, 3.2, 50.96], [-13.12, 0.96, 50.27], [-11.62, 3.2, 48.26], [-13.04, 0.96, 47.52], [-14.36, 3.2, 45.53], [-11.71, 3.2, 42.21], [-13.04, 0.96, 40.22], [-14.46, 3.2, 39.49], [-12.96, 0.96, 37.42], [-10.27, 0.96, 36.7], [-11.61, 3.21, 34.74], [-6.28, 3.2, 52.88], [-7.59, 0.95, 50.96], [-9.01, 3.2, 50.27], [-7.51, 0.96, 48.26], [-8.93, 3.2, 47.52], [-10.25, 0.96, 45.53], [-7.61, 0.96, 42.21], [-8.93, 3.2, 40.22], [-10.35, 0.96, 39.49], [-8.85, 3.2, 37.42], [-6.16, 3.2, 36.7], [-7.5, 0.95, 34.72], [-2.17, 0.96, 52.88], [-3.48, 3.2, 50.96], [-4.9, 0.96, 50.27], [-3.4, 3.2, 48.26], [-4.82, 0.96, 47.52], [-6.14, 3.2, 45.53], [-3.5, 3.2, 42.21], [-4.82, 0.96, 40.22], [-6.24, 3.2, 39.49], [-4.74, 0.95, 37.42], [-2.05, 0.95, 36.7], [-3.39, 3.19, 34.74]], "largest_force_eV_per_A": 0.037}, "notes_on_the_results": {"warnings": ["r²SCAN all but closes P's gap, so its edges are less sure."]}, "run_times": ["structure search with the learned potential PET-MAD and D3 (148 atoms): 290 s on 16 vCPUs (AMD EPYC).", "r²SCAN+rVV10 potentials and edges of a bulk crystal in our DFT code, 2 runs (4 to 6 atoms): 6 to 8 s each on 16 vCPUs (AMD EPYC).", "HSE06 band edges of a bulk crystal in our DFT code (4 atoms): 7 s on 16 vCPUs (AMD EPYC).", "HSE06 band edges of a bulk crystal in our DFT code (6 atoms): 45 s on 16 vCPUs (AMD EPYC).", "r²SCAN+rVV10 relaxation of a slab in our DFT code, 3 runs (48 to 148 atoms): 53 to 385 s each on 16 vCPUs (AMD EPYC, Intel Xeon).", "r²SCAN+rVV10 single point of a slab in our DFT code, 3 runs (48 to 148 atoms): 32 to 159 s each on 16 vCPUs (AMD EPYC, Intel Xeon)."]}